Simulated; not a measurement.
{"material": "I4/mmm HfH₂(112) on F-43m TiCoSb(110)", "family": "metals on semiconductors and insulators", "design": {"substrate": "TiCoSb", "film": "HfH2", "fit": 1}, "method": "One abrupt interface between two stoichiometric slabs in vacuum, at 0 K, with the film strained to the substrate. Indices are on the axes of each space group's standard setting. Each crystal was relaxed beforehand in r²SCAN+rVV10 in VASP. The learned potential PET-MAD ranked its faces and endings, and with D3 chose the arrangement, and but for magnetic metals and some other magnets set the film's thinning and inner displacements and each slab's far face, which DFT holds as they are. r²SCAN+rVV10 in our DFT code (PAW, 480 eV, dipole correction) relaxed up to 6 Å on each side of the interface, and the same atoms of each slab alone, for up to three pairs of endings. The values are those of the pair with the highest work of separation less the cost of its two cuts, which is the potential's less what the bare slabs gain in DFT. Band edges are those of the unstrained bulk crystals in HSE06, plus any spin–orbit shift from r²SCAN in VASP, lined up by the atoms' potentials in each slab's middle, and followed to the interface along any field there.", "check_against_measurements": {"summary": "The barriers were compared with published measurements on 249 pairs, whatever face was measured and with a pair's two barriers related by its measured gap, and were 0.45 eV off for electrons and 0.53 for holes (root mean square), with the largest misses on wide gaps. Their differences between two substrates under one metal beat predicting none, though for electrons only narrowly without the gaps of over 5 eV, but those between two metals on one substrate didn't: they were 0.44 eV off against 0.38, though 70% of those measured at 0.2 eV or more had the right sign. The works were compared with those of 62 pairs, mostly from liquid drops on ceramics or glass and then raised by 28% (the median by which the solid metals' calculated surface energies exceed their liquids' measured surface tensions), and were 0.76 J/m² too high on average, most of all on nitrides, SiC and diamond, and their differences were worse than predicting none (1.04 against 0.54 J/m²). The dipole is unchecked. Where two metals' barriers were calculated to differ by 0.65 eV or more, the measured difference was typically a third of that, so a ranking of metals is the calculation's, and may not hold in real contacts. The 25 electron barriers that were calculated at 0.6 eV or less, with 1.5 eV or more for holes, were 0.5 eV too low on average. About a fifth of the library was added after this comparison: most of its magnets, ordered alloys and semimetals, every crystal of over 24 atoms, and those with Pr, Nd or a noble gas. Eleven electron barriers with those metals, seven of them Cr's, were then 0.77 eV off, or 0.43 without Cr on BN, which was 2.2 eV too low. Three more were stopped unfinished.", "properties": {"electron barrier": {"bar": "missed, with an error in a change of substrate of 0.63 eV, against a bar of 0.40 and 1.31 for predicting no change", "least_change_taken_as_resolved": "0.65 eV"}, "hole barrier": {"bar": "missed, with an error in a change of substrate of 0.80 eV, against a bar of 0.40 and 1.71 for predicting no change", "least_change_taken_as_resolved": "0.8 eV"}}, "failed": {"a barrier's change between two metals on one substrate": "an error of 0.44 eV, against a bar of 0.40 and 0.38 for predicting no change", "work of separation": "an error in a change of 1.04 J/m², against a bar of 0.45 and 0.54 for predicting no change"}}, "known_limit": "Against measurements of liquid metals on crystals with a gap, this method's works of separation did worse than predicting no change. They are those of ideal, clean faces, and can be many times the measured ones, above all on diamond, SiC and nitrides. Our DFT code often warns that a k-mesh, which is shifted off Γ, lacks the crystal's symmetry. For 107 bulk crystals with that warning, the HSE06 gaps were within 0.1 eV of VASP's. Its effect on the slabs is untested.", "warnings": ["Nothing tests how far the two crystals would react in time, or whether this interface could be grown. Other faces, endings or oxygen contents can give very different values."], "caution": "Some of these results are doubtful; see the notes after them.", "substrate": {"formula": "TiCoSb", "space_group": "F-43m", "lattice_lengths_A": [5.84, 5.84, 5.84], "face": "(110)", "cells_in_the_ending": 1, "outer_planes_before_relaxing": "TiCoSb, TiCoSb at 2.1 Å", "on_the_relaxed_bare_face": "each element's outermost atom lies at a depth of 0.0 Å for Sb, 0.4 Å for Ti and 0.4 Å for Co", "hse06_gap_eV": 1.4, "r2scan_rvv10_gap_without_spin_orbit_coupling_eV": 1.21, "spin_orbit_coupling_included": true, "bare_ionisation_energy_eV": 4.84, "bare_electron_affinity_eV": 3.44}, "film": {"formula": "HfH2", "space_group": "I4/mmm", "lattice_lengths_A": [3.45, 3.45, 4.309], "face": "(112)", "cells_in_the_ending": 1, "outer_planes_before_relaxing": "HfH₂, HfH₂ at 1.6 Å", "on_the_relaxed_bare_face": "each element's outermost atom lies at a depth of 0.0 Å for H and 0.3 Å for Hf", "note": "The lattice lengths are the unstrained crystal's, and the bare levels the strained film's.", "bare_work_function_eV": 3.33}, "fit": "3 cells of HfH₂(112) on 2 of TiCoSb(110), with [1-31] along [001], in 48.2 Å² and 129 atoms; the film is strained by +3.6% and −2.3% in the plane and −0.2% along its normal", "values": {"electron_barrier_eV": 0.76, "hole_barrier_eV": 0.64, "work_of_separation_J_per_m2": 2.36, "shortest_distance_across_A": 2.2, "interface_dipole_eV": -0.87}, "standard_errors": {}, "definitions": {"electron_barrier_eV": "The substrate's conduction edge less the Fermi level.", "hole_barrier_eV": "The Fermi level less the substrate's valence edge.", "work_of_separation_J_per_m2": "The energy to part the interface into two relaxed slabs, with the film still strained.", "shortest_distance_across_A": "The shortest distance between an atom of the substrate and one of the film.", "interface_dipole_eV": "How far joining raises the film's levels against the substrate's, from where a common vacuum level puts them."}, "search": ["the learned potential PET-MAD, with D3's dispersion, relaxed 32 placings, and has a work of separation of 2.69 J/m² for this one", "TiCoSb ends, before relaxing and in one cell of its face, in TiCoSb, TiCoSb at 2.1 Å", "HfH₂ ends, before relaxing and in one cell of its face, in HfH₂, HfH₂ at 1.6 Å"], "other_endings": [], "bonding": "shortest distance across 2.20 Å (H–Ti, the film's atom first); contacts within 1.17 times their covalent radii and 0.7 Å of both atoms' shortest: H–Ti 4.1 per nm² at 2.20–2.23 Å, Hf–Co 4.1 per nm² at 2.49–3.22 Å, Hf–Sb 4.1 per nm² at 2.71–3.13 Å, Hf–Ti 4.1 per nm² at 2.97–3.12 Å", "structure": {"cell_A": [[0.0, 5.84, 0.0], [-8.258, 0.0, 0.0], [0.0, 0.0, 46.08]], "symbols": "Ti Co Sb Ti Co Sb Ti Co Sb Ti Co Sb Ti Co Sb Ti Co Sb Ti Co Sb Ti Co Sb Ti Co Sb Ti Co Sb Ti Co Sb Ti Co Sb Ti Co Sb Ti Co Sb Ti Co Sb Ti Co Sb Ti Co Sb Ti Co Sb Ti Co Sb Ti Co Sb Ti Co Sb Ti Co Sb Hf H H Hf H H Hf H H Hf H H Hf H H Hf H H Hf H H Hf H H Hf H H Hf H H Hf H H Hf H H Hf H H Hf H H Hf H H Hf H H Hf H H Hf H H Hf H H Hf H H Hf H H", "substrate_atoms": 66, "positions_from_the_learned_potential_A": [[-4.13, 5.75, 6.89], [-2.07, 4.3, 6.93], [-4.13, 2.81, 6.58], [-2.06, 2.92, 8.74], [-4.13, 1.41, 8.81], [-2.07, 5.84, 8.86], [-4.13, 5.83, 10.89], [-2.07, 4.37, 10.9], [-4.13, 2.91, 10.85], [-2.06, 2.92, 12.92], [-4.13, 1.46, 12.92], [-2.06, 0.0, 12.92], [-4.13, 0.0, 14.99], [-2.06, 4.38, 14.99], [-4.13, 2.92, 14.99], [-2.06, 2.92, 17.05], [-4.13, 1.46, 17.05], [-2.06, 0.0, 17.05], [-4.13, 0.0, 19.12], [-2.06, 4.38, 19.12], [-4.13, 2.92, 19.12], [-2.06, 2.92, 21.18], [-4.13, 1.46, 21.18], [-2.06, 0.0, 21.18], [-4.13, 0.0, 23.23], [-2.07, 4.37, 23.23], [-4.13, 2.93, 23.22], [-1.99, 2.89, 25.25], [-4.14, 1.44, 25.22], [-2.12, 5.83, 25.3], [-4.12, 0.04, 27.68], [-2.06, 4.41, 27.34], [-4.13, 2.98, 27.1], [-0.0, 5.75, 6.89], [-6.2, 4.3, 6.93], [-0.0, 2.81, 6.58], [-6.19, 2.92, 8.74], [-0.0, 1.41, 8.81], [-6.2, 5.84, 8.86], [-8.26, 5.83, 10.89], [-6.2, 4.37, 10.9], [-0.0, 2.91, 10.85], [-6.19, 2.92, 12.92], [0.0, 1.46, 12.92], [-6.19, 0.0, 12.92], [0.0, 0.0, 14.99], [-6.19, 4.38, 14.99], [0.0, 2.92, 14.99], [-6.19, 2.92, 17.05], [0.0, 1.46, 17.05], [-6.19, 0.0, 17.05], [0.0, 0.0, 19.12], [-6.19, 4.38, 19.12], [0.0, 2.92, 19.12], [-6.19, 2.92, 21.18], [0.0, 1.46, 21.18], [-6.19, 0.0, 21.18], [-8.26, 0.0, 23.25], [-6.19, 4.38, 23.25], [-8.26, 2.93, 23.21], [-6.25, 2.92, 25.27], [-0.01, 1.45, 25.26], [-6.15, 5.84, 25.33], [-0.02, 5.75, 27.18], [-6.15, 4.52, 27.44], [-8.21, 2.84, 27.45], [-7.56, 0.53, 39.07], [-0.01, 4.48, 39.49], [-6.83, 2.45, 39.5], [-7.49, 3.5, 37.87], [-5.49, 3.59, 37.68], [-6.74, 5.35, 37.68], [-7.42, 0.63, 36.13], [-8.09, 4.52, 36.16], [-6.72, 2.58, 36.16], [-7.29, 3.64, 34.54], [-5.24, 3.66, 34.54], [-6.59, 5.57, 34.54], [-7.17, 0.79, 32.93], [-7.87, 4.7, 32.9], [-6.48, 2.73, 32.91], [-7.07, 3.78, 31.25], [-5.05, 3.85, 31.34], [-6.38, 5.71, 31.28], [-7.03, 0.88, 29.61], [-7.79, 4.83, 29.67], [-6.28, 2.77, 29.69], [-2.06, 4.43, 39.07], [-2.76, 2.53, 39.49], [-1.32, 0.5, 39.5], [-1.99, 1.55, 37.87], [-8.25, 1.64, 37.68], [-1.24, 3.41, 37.68], [-1.91, 4.52, 36.13], [-2.59, 2.58, 36.16], [-1.22, 0.64, 36.16], [-1.78, 1.69, 34.54], [-7.99, 1.71, 34.54], [-1.08, 3.62, 34.54], [-1.67, 4.69, 32.94], [-2.37, 2.76, 32.93], [-0.95, 0.77, 32.93], [-1.55, 1.83, 31.3], [-7.78, 1.84, 31.28], [-0.85, 3.72, 31.33], [-1.53, 4.79, 29.75], [-2.25, 2.85, 29.76], [-0.8, 0.84, 29.69], [-4.81, 2.48, 39.07], [-5.52, 0.58, 39.49], [-4.07, 4.4, 39.5], [-4.74, 5.44, 37.87], [-2.74, 5.53, 37.68], [-3.99, 1.46, 37.68], [-4.66, 2.58, 36.13], [-5.34, 0.63, 36.16], [-3.97, 4.53, 36.16], [-4.54, 5.58, 34.54], [-2.48, 5.6, 34.54], [-3.84, 1.67, 34.54], [-4.42, 2.75, 32.94], [-5.12, 0.82, 32.92], [-3.73, 4.69, 32.91], [-4.34, 5.76, 31.25], [-2.32, 5.78, 31.33], [-3.61, 1.81, 31.34], [-4.26, 2.89, 29.79], [-4.91, 0.91, 29.52], [-3.64, 4.84, 29.64]], "relaxed_positions_A": [[-4.13, 5.75, 6.89], [-2.07, 4.3, 6.93], [-4.13, 2.81, 6.58], [-2.06, 2.92, 8.74], [-4.13, 1.41, 8.81], [-2.07, 5.84, 8.86], [-4.13, 5.83, 10.89], [-2.07, 4.37, 10.9], [-4.13, 2.91, 10.85], [-2.06, 2.92, 12.92], [-4.13, 1.46, 12.92], [-2.06, 0.0, 12.92], [-4.13, 0.0, 14.99], [-2.06, 4.38, 14.99], [-4.13, 2.92, 14.99], [-2.06, 2.92, 17.05], [-4.13, 1.46, 17.05], [-2.06, 0.0, 17.05], [-4.13, 0.0, 19.12], [-2.06, 4.38, 19.12], [-4.13, 2.92, 19.12], [-2.06, 2.92, 21.18], [-4.13, 1.46, 21.18], [-2.06, 0.0, 21.18], [-4.14, 0.0, 23.23], [-2.06, 4.37, 23.24], [-4.14, 2.93, 23.23], [-2.0, 2.89, 25.26], [-4.14, 1.45, 25.23], [-2.14, 5.83, 25.31], [-4.1, -0.0, 27.75], [-2.07, 4.4, 27.37], [-4.14, 2.94, 27.14], [-0.0, 5.75, 6.89], [-6.2, 4.3, 6.93], [-0.0, 2.81, 6.58], [-6.19, 2.92, 8.74], [-0.0, 1.41, 8.81], [-6.2, 5.84, 8.86], [-8.26, 5.83, 10.89], [-6.2, 4.37, 10.9], [-0.0, 2.91, 10.85], [-6.19, 2.92, 12.92], [0.0, 1.46, 12.92], [-6.19, 0.0, 12.92], [0.0, 0.0, 14.99], [-6.19, 4.38, 14.99], [0.0, 2.92, 14.99], [-6.19, 2.92, 17.05], [0.0, 1.46, 17.05], [-6.19, 0.0, 17.05], [0.0, 0.0, 19.12], [-6.19, 4.38, 19.12], [0.0, 2.92, 19.12], [-6.19, 2.92, 21.18], [0.0, 1.46, 21.18], [-6.19, 0.0, 21.18], [-8.26, -0.01, 23.27], [-6.2, 4.38, 23.27], [-8.26, 2.92, 23.22], [-6.27, 2.94, 25.3], [-0.0, 1.43, 25.27], [-6.12, 5.85, 25.36], [-0.02, 5.7, 27.16], [-6.15, 4.53, 27.52], [-8.24, 2.8, 27.47], [-7.54, 0.55, 39.13], [0.01, 4.49, 39.55], [-6.81, 2.47, 39.56], [-7.47, 3.51, 37.93], [-5.48, 3.6, 37.74], [-6.72, 5.37, 37.74], [-7.4, 0.65, 36.19], [-8.08, 4.54, 36.22], [-6.71, 2.6, 36.22], [-7.27, 3.66, 34.6], [-5.22, 3.67, 34.6], [-6.57, 5.58, 34.6], [-7.14, 0.81, 32.98], [-7.84, 4.71, 32.95], [-6.47, 2.76, 32.95], [-7.06, 3.79, 31.25], [-5.04, 3.87, 31.38], [-6.37, 5.72, 31.31], [-7.07, 0.91, 29.66], [-7.77, 4.86, 29.7], [-6.25, 2.78, 29.74], [-2.04, 4.44, 39.13], [-2.74, 2.55, 39.55], [-1.3, 0.52, 39.56], [-1.97, 1.57, 37.93], [-8.23, 1.66, 37.74], [-1.22, 3.42, 37.74], [-1.89, 4.54, 36.19], [-2.57, 2.59, 36.22], [-1.2, 0.65, 36.22], [-1.77, 1.71, 34.6], [-7.97, 1.73, 34.6], [-1.06, 3.64, 34.6], [-1.65, 4.71, 33.01], [-2.35, 2.78, 32.99], [-0.94, 0.79, 32.99], [-1.54, 1.85, 31.35], [-7.77, 1.86, 31.32], [-0.85, 3.75, 31.38], [-1.52, 4.82, 29.76], [-2.2, 2.87, 29.8], [-0.83, 0.88, 29.75], [-4.79, 2.5, 39.13], [-5.5, 0.6, 39.55], [-4.06, 4.41, 39.56], [-4.72, 5.46, 37.93], [-2.72, 5.55, 37.74], [-3.97, 1.48, 37.74], [-4.65, 2.59, 36.19], [-5.32, 0.65, 36.22], [-3.95, 4.55, 36.22], [-4.52, 5.6, 34.6], [-2.47, 5.62, 34.6], [-3.82, 1.69, 34.6], [-4.4, 2.77, 33.02], [-5.1, 0.84, 32.96], [-3.72, 4.72, 32.96], [-4.31, 5.79, 31.28], [-2.28, 5.78, 31.39], [-3.6, 1.83, 31.39], [-4.19, 2.93, 29.85], [-4.92, 0.95, 29.59], [-3.6, 4.88, 29.67]], "largest_force_eV_per_A": 0.035}, "notes_on_the_results": {"warnings": ["Alone, the slab of TiCoSb has states deep in its gap, as a face that isn't fully reconstructed does. Its bare levels, the dipole and the work may therefore be far from a real surface's, and so may the line-up where the crystals hardly bond."]}, "run_times": ["structure search with the learned potential PET-MAD and D3 (129 atoms): 170 s on 16 vCPUs (Intel Xeon).", "r²SCAN+rVV10 potentials and edges of a bulk crystal in our DFT code (3 atoms): 10 s on 16 vCPUs (Intel Xeon).", "HSE06 band edges of a bulk crystal in our DFT code (3 atoms): 9 s on 16 vCPUs (AMD EPYC).", "r²SCAN+rVV10 relaxation of a slab in our DFT code, 3 runs (63 to 129 atoms): 93 to 302 s each on 16 vCPUs (AMD EPYC, Intel Xeon).", "r²SCAN+rVV10 single point of a slab in our DFT code, 3 runs (63 to 129 atoms): 92 to 568 s each on 16 vCPUs (Intel Xeon)."]}